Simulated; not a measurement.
{"material": "P6₃mc CdSe(10-10) on F-43m SiC(110)", "family": "junctions of semiconductors and insulators", "design": {"substrate": "SiC", "film": "CdSe", "fit": 1}, "method": "One abrupt interface between two stoichiometric slabs in vacuum, at 0 K, with the film strained to the substrate. Indices are on the axes of each space group's standard setting. Each crystal was relaxed beforehand in r²SCAN+rVV10 in VASP. The learned potential PET-MAD ranked its faces and endings, and with D3 chose the arrangement, and but for magnetic metals and some other magnets set the film's thinning and inner displacements and each slab's far face, which DFT holds as they are. r²SCAN+rVV10 in our DFT code (PAW, 480 eV, dipole correction) relaxed up to 6 Å on each side of the interface, and the same atoms of each slab alone, for up to three pairs of endings. The values are those of the pair with the highest work of separation less the cost of its two cuts, which is the potential's less what the bare slabs gain in DFT. Band edges are those of the unstrained bulk crystals in HSE06, plus any spin–orbit shift from r²SCAN in VASP, lined up by the atoms' potentials in each slab's middle, and followed to the interface along any field there.", "check_against_measurements": {"summary": "The valence offsets were compared with published measurements on 103 pairs, whatever face was measured, and the conduction offsets on 40, many of them derived from measured gaps. They were 0.91 and 0.93 eV off (root mean square). Half of the valence offsets were within 0.38 eV, but 19 missed by over 1 eV, and the worst by 3.9 eV. Sorted afterwards, those with a face that is said to be made neutral by a partly filled plane, or with a warning of a field, did no better than predicting no change, and those with a gap of over 6 eV were about 1.2 eV off. The work and the dipole are unchecked. About a fifth of the library was added after this comparison: most of its magnets, ordered alloys and semimetals, every crystal of over 24 atoms, and those with Pr, Nd or a noble gas.", "properties": {"valence offset": {"bar": "missed, with a mean error in a change of 0.92 eV, against a bar of 0.35 and 1.76 for predicting no change", "least_change_taken_as_resolved": "0.95 eV"}, "conduction offset": {"bar": "missed, with a mean error in a change of 0.70 eV, against a bar of 0.35 and 1.42 for predicting no change", "least_change_taken_as_resolved": "0.95 eV"}}}, "known_limit": "Our DFT code often warns that a k-mesh, which is shifted off Γ, lacks the crystal's symmetry. For 107 bulk crystals with that warning, the HSE06 gaps were within 0.1 eV of VASP's. Its effect on the slabs is untested.", "warnings": ["Nothing tests how far the two crystals would react in time, or whether this interface could be grown. Other faces, endings or oxygen contents can give very different values."], "caution": "Some of these results are doubtful; see the notes after them.", "substrate": {"formula": "SiC", "space_group": "F-43m", "lattice_lengths_A": [4.35, 4.35, 4.35], "face": "(110)", "cells_in_the_ending": 1, "outer_planes_before_relaxing": "SiC, SiC at 1.5 Å", "on_the_relaxed_bare_face": "each element's outermost atom lies at a depth of 0.0 Å for C and 0.2 Å for Si", "hse06_gap_eV": 2.22, "r2scan_rvv10_gap_without_spin_orbit_coupling_eV": 1.68, "spin_orbit_coupling_included": false, "bare_ionisation_energy_eV": 6.71, "bare_electron_affinity_eV": 4.49}, "film": {"formula": "CdSe", "space_group": "P6_3mc", "lattice_lengths_A": [4.328, 4.328, 7.049], "face": "(10-10)", "cells_in_the_ending": 1, "outer_planes_before_relaxing": "CdSe, CdSe at 1.2 Å", "on_the_relaxed_bare_face": "each element's outermost atom lies at a depth of 0.0 Å for Se and 0.8 Å for Cd", "note": "The lattice lengths are the unstrained crystal's, and the bare levels the strained film's.", "hse06_gap_eV": 1.46, "r2scan_rvv10_gap_without_spin_orbit_coupling_eV": 1.08, "spin_orbit_coupling_included": true, "bare_ionisation_energy_eV": 6.22, "bare_electron_affinity_eV": 4.76}, "fit": "3 cells of CdSe(10-10) on 7 of SiC(110), with [1-210] along [001], in 93.7 Å² and 240 atoms; the film is strained by +1.8% and +0.5% in the plane and −1.1% along its normal", "values": {"valence_offset_eV": 0.82, "conduction_offset_eV": 0.05, "work_of_separation_J_per_m2": 1.02, "shortest_distance_across_A": 2.28, "interface_dipole_eV": 0.32, "alignment": "between types I and II, as the two conduction edges are nearly level"}, "standard_errors": {}, "definitions": {"valence_offset_eV": "The film's valence edge less the substrate's.", "conduction_offset_eV": "The film's conduction edge less the substrate's.", "work_of_separation_J_per_m2": "The energy to part the interface into two relaxed slabs, with the film still strained.", "shortest_distance_across_A": "The shortest distance between an atom of the substrate and one of the film.", "interface_dipole_eV": "How far joining raises the film's levels against the substrate's, from where a common vacuum level puts them."}, "search": ["the learned potential PET-MAD, with D3's dispersion, relaxed 32 placings, and has a work of separation of 1.01 J/m² for this one", "SiC ends, before relaxing and in one cell of its face, in SiC, SiC at 1.5 Å", "CdSe ends, before relaxing and in one cell of its face, in CdSe, CdSe at 1.2 Å"], "other_endings": [], "bonding": "shortest distance across 2.28 Å (Cd–C, the film's atom first); contacts within 1.17 times their covalent radii and 0.7 Å of both atoms' shortest: Cd–C 3.2 per nm² at 2.28–2.46 Å, Se–Si 3.2 per nm² at 2.34–2.42 Å, Cd–Si 1.1 per nm² at 2.96 Å", "structure": {"cell_A": [[0.0, 4.35, 0.0], [-21.533, 0.0, 0.0], [0.0, 0.0, 51.84]], "symbols": "Si C Si C Si C Si C Si C Si C Si C Si C Si C Si C Si C Si C Si C Si C Si C Si C Si C Si C Si C Si C Si C Si C Si C Si C Si C Si C Si C Si C Si C Si C Si C Si C Si C Si C Si C Si C Si C Si C Si C Si C Si C Si C Si C Si C Si C Si C Si C Si C Si C Si C Si C Si C Si C Si C Si C Si C Si C Si C Si C Si C Si C Si C Si C Si C Si C Si C Si C Si C Si C Si C Si C Si C Si C Si C Si C Si C Si C Si C Si C Si C Si C Si C Si C Si C Cd Se Cd Se Cd Se Cd Se Cd Se Cd Se Cd Se Cd Se Cd Se Cd Se Cd Se Cd Se Cd Se Cd Se Cd Se Cd Se Cd Se Cd Se Cd Se Cd Se Cd Se Cd Se Cd Se Cd Se Cd Se Cd Se Cd Se Cd Se Cd Se Cd Se Cd Se Cd Se Cd Se Cd Se Cd Se Cd Se", "substrate_atoms": 168, "positions_from_the_learned_potential_A": [[-16.92, 1.95, 6.85], [-18.46, 1.13, 6.61], [-18.46, 0.0, 8.08], [-16.92, 3.29, 8.12], [-16.92, 2.17, 9.69], [-18.46, 1.08, 9.66], [-18.46, 0.0, 11.21], [-16.92, 3.27, 11.21], [-16.92, 2.18, 12.74], [-18.46, 1.09, 12.74], [-18.46, 0.0, 14.28], [-16.92, 3.26, 14.28], [-16.92, 2.18, 15.82], [-18.46, 1.09, 15.82], [-18.46, 0.0, 17.36], [-16.92, 3.26, 17.36], [-16.93, 2.17, 18.88], [-18.46, 1.09, 18.89], [-18.45, 0.01, 20.44], [-16.92, 3.26, 20.4], [-16.91, 2.18, 21.95], [-18.44, 1.1, 21.99], [-18.38, 4.29, 23.49], [-16.87, 3.29, 23.39], [-13.85, 1.95, 6.85], [-15.38, 1.13, 6.61], [-15.38, 0.0, 8.08], [-13.84, 3.29, 8.12], [-13.84, 2.17, 9.69], [-15.38, 1.08, 9.66], [-15.38, 0.0, 11.21], [-13.84, 3.27, 11.21], [-13.84, 2.18, 12.74], [-15.38, 1.09, 12.74], [-15.38, 0.0, 14.28], [-13.84, 3.26, 14.28], [-13.84, 2.18, 15.82], [-15.38, 1.09, 15.82], [-15.38, 0.0, 17.36], [-13.84, 3.26, 17.36], [-13.84, 2.16, 18.86], [-15.38, 1.09, 18.87], [-15.39, 4.33, 20.37], [-13.84, 3.26, 20.38], [-13.87, 2.15, 21.9], [-15.38, 1.1, 21.87], [-15.39, 4.22, 23.26], [-13.9, 3.22, 23.41], [-10.77, 1.95, 6.85], [-12.31, 1.13, 6.61], [-12.31, 0.0, 8.08], [-10.77, 3.29, 8.12], [-10.77, 2.17, 9.69], [-12.31, 1.08, 9.66], [-12.31, 0.0, 11.21], [-10.77, 3.27, 11.21], [-10.77, 2.18, 12.74], [-12.3, 1.09, 12.74], [-12.3, 0.0, 14.28], [-10.77, 3.26, 14.28], [-10.77, 2.18, 15.82], [-12.3, 1.09, 15.82], [-12.3, 0.0, 17.36], [-10.77, 3.26, 17.36], [-10.76, 2.17, 18.9], [-12.3, 1.09, 18.88], [-12.3, 4.33, 20.38], [-10.77, 3.24, 20.44], [-10.79, 2.15, 22.01], [-12.33, 1.08, 21.94], [-12.35, 4.09, 23.2], [-10.83, 3.27, 23.48], [-7.69, 1.95, 6.85], [-9.23, 1.13, 6.61], [-9.23, 0.0, 8.08], [-7.69, 3.29, 8.12], [-7.69, 2.17, 9.69], [-9.23, 1.08, 9.66], [-9.23, 0.0, 11.21], [-7.69, 3.27, 11.21], [-7.69, 2.18, 12.74], [-9.23, 1.09, 12.74], [-9.23, 0.0, 14.28], [-7.69, 3.26, 14.28], [-7.69, 2.18, 15.82], [-9.23, 1.09, 15.82], [-9.23, 0.0, 17.36], [-7.69, 3.26, 17.36], [-7.69, 2.18, 18.91], [-9.23, 1.08, 18.91], [-9.24, 4.34, 20.46], [-7.7, 3.26, 20.46], [-7.73, 2.18, 22.03], [-9.25, 1.08, 22.03], [-9.32, 4.28, 23.54], [-7.73, 3.29, 23.55], [-4.62, 1.95, 6.85], [-6.15, 1.13, 6.61], [-6.15, 0.0, 8.08], [-4.62, 3.29, 8.12], [-4.62, 2.17, 9.69], [-6.15, 1.08, 9.66], [-6.15, 0.0, 11.21], [-4.62, 3.27, 11.21], [-4.61, 2.18, 12.74], [-6.15, 1.09, 12.74], [-6.15, 0.0, 14.28], [-4.61, 3.26, 14.28], [-4.61, 2.18, 15.82], [-6.15, 1.09, 15.82], [-6.15, 0.0, 17.36], [-4.61, 3.26, 17.36], [-4.61, 2.18, 18.91], [-6.15, 1.09, 18.91], [-6.15, 0.0, 20.44], [-4.61, 3.26, 20.46], [-4.6, 2.19, 22.05], [-6.17, 1.12, 22.02], [-6.14, 4.14, 23.29], [-4.6, 3.32, 23.53], [-1.54, 1.95, 6.85], [-3.08, 1.13, 6.61], [-3.08, 0.0, 8.08], [-1.54, 3.29, 8.12], [-1.54, 2.17, 9.69], [-3.08, 1.08, 9.66], [-3.08, 0.0, 11.21], [-1.54, 3.27, 11.21], [-1.54, 2.18, 12.74], [-3.08, 1.09, 12.74], [-3.08, 0.0, 14.28], [-1.54, 3.26, 14.28], [-1.54, 2.18, 15.82], [-3.08, 1.09, 15.82], [-3.08, 0.0, 17.36], [-1.54, 3.26, 17.36], [-1.54, 2.18, 18.9], [-3.08, 1.09, 18.91], [-3.08, 0.01, 20.46], [-1.53, 3.27, 20.44], [-1.53, 2.19, 21.99], [-3.06, 1.11, 22.02], [-3.05, 4.29, 23.52], [-1.48, 3.3, 23.49], [-20.0, 1.95, 6.85], [-0.0, 1.13, 6.61], [-0.0, 0.0, 8.08], [-20.0, 3.29, 8.12], [-20.0, 2.17, 9.69], [-0.0, 1.08, 9.66], [-0.0, 0.0, 11.21], [-20.0, 3.27, 11.21], [-20.0, 2.18, 12.74], [0.0, 1.09, 12.74], [-21.53, 0.0, 14.28], [-20.0, 3.26, 14.28], [-20.0, 2.18, 15.82], [-21.53, 1.09, 15.82], [0.0, 0.0, 17.36], [-20.0, 3.26, 17.36], [-19.99, 2.18, 18.9], [-0.0, 1.1, 18.89], [-21.52, 0.01, 20.41], [-19.99, 3.27, 20.43], [-19.95, 2.2, 22.02], [-21.51, 1.14, 21.96], [-21.47, 4.16, 23.22], [-19.94, 3.32, 23.5], [-11.83, 1.26, 44.42], [-14.23, 1.27, 45.23], [-14.91, 3.44, 43.91], [-17.65, 3.44, 43.84], [-11.35, 3.44, 41.32], [-14.02, 3.44, 41.38], [-14.9, 1.27, 40.15], [-17.57, 1.26, 40.15], [-11.32, 1.26, 37.67], [-13.99, 1.27, 37.66], [-14.9, 3.44, 36.44], [-17.57, 3.44, 36.45], [-11.32, 3.44, 33.96], [-13.99, 3.44, 33.95], [-14.9, 1.27, 32.73], [-17.57, 1.26, 32.74], [-11.32, 1.26, 30.26], [-13.99, 1.27, 30.25], [-14.85, 3.44, 29.02], [-17.54, 3.41, 29.07], [-11.33, 3.08, 26.17], [-13.9, 3.84, 26.59], [-14.94, 1.85, 25.18], [-17.75, 1.07, 25.52], [-4.65, 1.26, 44.42], [-7.05, 1.27, 45.23], [-7.73, 3.44, 43.91], [-10.48, 3.44, 43.84], [-4.17, 3.44, 41.32], [-6.84, 3.44, 41.38], [-7.73, 1.27, 40.15], [-10.4, 1.26, 40.15], [-4.14, 1.26, 37.67], [-6.81, 1.27, 37.66], [-7.73, 3.44, 36.44], [-10.4, 3.44, 36.45], [-4.14, 3.44, 33.96], [-6.81, 3.44, 33.95], [-7.73, 1.27, 32.73], [-10.4, 1.26, 32.74], [-4.14, 1.26, 30.26], [-6.81, 1.27, 30.25], [-7.85, 3.45, 29.11], [-10.49, 3.38, 28.88], [-4.21, 3.08, 26.42], [-6.49, 4.26, 26.86], [-7.42, 2.2, 25.55], [-9.72, 0.89, 25.66], [-19.01, 1.26, 44.42], [-21.4, 1.27, 45.23], [-0.55, 3.44, 43.91], [-3.3, 3.44, 43.84], [-18.53, 3.44, 41.32], [-21.2, 3.44, 41.38], [-0.55, 1.27, 40.15], [-3.22, 1.26, 40.15], [-18.49, 1.26, 37.67], [-21.16, 1.27, 37.66], [-0.55, 3.44, 36.44], [-3.22, 3.44, 36.45], [-18.49, 3.44, 33.96], [-21.16, 3.44, 33.95], [-0.55, 1.27, 32.73], [-3.22, 1.26, 32.74], [-18.49, 1.26, 30.26], [-21.16, 1.27, 30.25], [-0.65, 3.44, 29.12], [-3.27, 3.39, 29.0], [-18.74, 3.24, 26.71], [-21.17, 4.22, 26.76], [-0.54, 2.22, 25.39], [-2.92, 0.94, 25.63]], "relaxed_positions_A": [[-16.92, 1.95, 6.85], [-18.46, 1.13, 6.61], [-18.46, 0.0, 8.08], [-16.92, 3.29, 8.12], [-16.92, 2.17, 9.69], [-18.46, 1.08, 9.66], [-18.46, 0.0, 11.21], [-16.92, 3.27, 11.21], [-16.92, 2.18, 12.74], [-18.46, 1.09, 12.74], [-18.46, 0.0, 14.28], [-16.92, 3.26, 14.28], [-16.92, 2.18, 15.82], [-18.46, 1.09, 15.82], [-18.46, 0.0, 17.36], [-16.92, 3.26, 17.36], [-16.93, 2.17, 18.88], [-18.46, 1.09, 18.9], [-18.46, 0.01, 20.44], [-16.93, 3.25, 20.41], [-16.92, 2.17, 21.97], [-18.44, 1.09, 22.0], [-18.38, 4.28, 23.5], [-16.87, 3.26, 23.43], [-13.85, 1.95, 6.85], [-15.38, 1.13, 6.61], [-15.38, 0.0, 8.08], [-13.84, 3.29, 8.12], [-13.84, 2.17, 9.69], [-15.38, 1.08, 9.66], [-15.38, 0.0, 11.21], [-13.84, 3.27, 11.21], [-13.84, 2.18, 12.74], [-15.38, 1.09, 12.74], [-15.38, 0.0, 14.28], [-13.84, 3.26, 14.28], [-13.84, 2.18, 15.82], [-15.38, 1.09, 15.82], [-15.38, 0.0, 17.36], [-13.84, 3.26, 17.36], [-13.84, 2.17, 18.87], [-15.38, 1.09, 18.88], [-15.39, 4.32, 20.37], [-13.84, 3.25, 20.39], [-13.85, 2.15, 21.92], [-15.38, 1.1, 21.9], [-15.4, 4.16, 23.19], [-13.89, 3.21, 23.44], [-10.77, 1.95, 6.85], [-12.31, 1.13, 6.61], [-12.31, 0.0, 8.08], [-10.77, 3.29, 8.12], [-10.77, 2.17, 9.69], [-12.31, 1.08, 9.66], [-12.31, 0.0, 11.21], [-10.77, 3.27, 11.21], [-10.77, 2.18, 12.74], [-12.3, 1.09, 12.74], [-12.3, 0.0, 14.28], [-10.77, 3.26, 14.28], [-10.77, 2.18, 15.82], [-12.3, 1.09, 15.82], [-12.3, 0.0, 17.36], [-10.77, 3.26, 17.36], [-10.75, 2.18, 18.9], [-12.3, 1.09, 18.89], [-12.3, 4.32, 20.4], [-10.77, 3.24, 20.46], [-10.78, 2.15, 22.04], [-12.33, 1.08, 21.97], [-12.35, 4.1, 23.24], [-10.84, 3.26, 23.52], [-7.69, 1.95, 6.85], [-9.23, 1.13, 6.61], [-9.23, 0.0, 8.08], [-7.69, 3.29, 8.12], [-7.69, 2.17, 9.69], [-9.23, 1.08, 9.66], [-9.23, 0.0, 11.21], [-7.69, 3.27, 11.21], [-7.69, 2.18, 12.74], [-9.23, 1.09, 12.74], [-9.23, 0.0, 14.28], [-7.69, 3.26, 14.28], [-7.69, 2.18, 15.82], [-9.23, 1.09, 15.82], [-9.23, 0.0, 17.36], [-7.69, 3.26, 17.36], [-7.69, 2.18, 18.91], [-9.23, 1.08, 18.92], [-9.23, 4.34, 20.48], [-7.7, 3.25, 20.47], [-7.72, 2.17, 22.04], [-9.24, 1.08, 22.05], [-9.31, 4.28, 23.57], [-7.72, 3.29, 23.55], [-4.62, 1.95, 6.85], [-6.15, 1.13, 6.61], [-6.15, 0.0, 8.08], [-4.62, 3.29, 8.12], [-4.62, 2.17, 9.69], [-6.15, 1.08, 9.66], [-6.15, 0.0, 11.21], [-4.62, 3.27, 11.21], [-4.61, 2.18, 12.74], [-6.15, 1.09, 12.74], [-6.15, 0.0, 14.28], [-4.61, 3.26, 14.28], [-4.61, 2.18, 15.82], [-6.15, 1.09, 15.82], [-6.15, 0.0, 17.36], [-4.61, 3.26, 17.36], [-4.61, 2.18, 18.92], [-6.15, 1.09, 18.92], [-6.15, -0.01, 20.45], [-4.61, 3.25, 20.47], [-4.6, 2.19, 22.07], [-6.16, 1.11, 22.03], [-6.14, 4.16, 23.34], [-4.61, 3.3, 23.57], [-1.54, 1.95, 6.85], [-3.08, 1.13, 6.61], [-3.08, 0.0, 8.08], [-1.54, 3.29, 8.12], [-1.54, 2.17, 9.69], [-3.08, 1.08, 9.66], [-3.08, 0.0, 11.21], [-1.54, 3.27, 11.21], [-1.54, 2.18, 12.74], [-3.08, 1.09, 12.74], [-3.08, 0.0, 14.28], [-1.54, 3.26, 14.28], [-1.54, 2.18, 15.82], [-3.08, 1.09, 15.82], [-3.08, 0.0, 17.36], [-1.54, 3.26, 17.36], [-1.54, 2.18, 18.9], [-3.08, 1.09, 18.92], [-3.07, 0.01, 20.48], [-1.54, 3.26, 20.45], [-1.52, 2.18, 22.01], [-3.06, 1.1, 22.05], [-3.05, 4.29, 23.55], [-1.47, 3.29, 23.5], [-20.0, 1.95, 6.85], [-0.0, 1.13, 6.61], [-0.0, 0.0, 8.08], [-20.0, 3.29, 8.12], [-20.0, 2.17, 9.69], [-0.0, 1.08, 9.66], [-0.0, 0.0, 11.21], [-20.0, 3.27, 11.21], [-20.0, 2.18, 12.74], [0.0, 1.09, 12.74], [-21.53, 0.0, 14.28], [-20.0, 3.26, 14.28], [-20.0, 2.18, 15.82], [-21.53, 1.09, 15.82], [0.0, 0.0, 17.36], [-20.0, 3.26, 17.36], [-19.99, 2.18, 18.9], [0.0, 1.09, 18.9], [-21.52, -0.01, 20.42], [-19.98, 3.26, 20.44], [-19.95, 2.2, 22.03], [-21.5, 1.13, 21.97], [-21.46, 4.19, 23.28], [-19.94, 3.3, 23.53], [-11.86, 1.3, 44.41], [-14.26, 1.3, 45.22], [-14.94, 3.47, 43.9], [-17.69, 3.47, 43.84], [-11.39, 3.47, 41.31], [-14.05, 3.48, 41.37], [-14.94, 1.3, 40.14], [-17.61, 1.3, 40.15], [-11.35, 1.3, 37.66], [-14.02, 1.3, 37.65], [-14.94, 3.48, 36.43], [-17.61, 3.47, 36.44], [-11.35, 3.47, 33.95], [-14.02, 3.48, 33.94], [-14.94, 1.3, 32.73], [-17.61, 1.3, 32.73], [-11.35, 1.3, 30.25], [-14.02, 1.3, 30.24], [-14.89, 3.48, 29.02], [-17.56, 3.44, 29.08], [-11.31, 3.05, 26.12], [-13.88, 4.08, 26.6], [-15.03, 2.06, 25.28], [-17.71, 0.99, 25.57], [-4.69, 1.3, 44.41], [-7.09, 1.3, 45.22], [-7.77, 3.47, 43.9], [-10.51, 3.47, 43.84], [-4.21, 3.47, 41.31], [-6.88, 3.48, 41.37], [-7.76, 1.3, 40.14], [-10.43, 1.3, 40.15], [-4.17, 1.3, 37.66], [-6.84, 1.3, 37.65], [-7.76, 3.48, 36.43], [-10.43, 3.47, 36.44], [-4.17, 3.47, 33.95], [-6.84, 3.48, 33.94], [-7.76, 1.3, 32.73], [-10.43, 1.3, 32.73], [-4.17, 1.3, 30.25], [-6.84, 1.3, 30.24], [-7.89, 3.48, 29.08], [-10.53, 3.4, 28.86], [-4.21, 3.0, 26.42], [-6.47, 4.25, 26.84], [-7.36, 2.16, 25.5], [-9.68, 0.87, 25.72], [-19.04, 1.3, 44.41], [-21.44, 1.3, 45.22], [-0.59, 3.47, 43.9], [-3.34, 3.47, 43.84], [-18.56, 3.47, 41.31], [-21.23, 3.48, 41.37], [-0.58, 1.3, 40.14], [-3.26, 1.3, 40.15], [-18.53, 1.3, 37.66], [-21.2, 1.3, 37.65], [-0.58, 3.48, 36.43], [-3.26, 3.47, 36.44], [-18.53, 3.47, 33.95], [-21.2, 3.48, 33.94], [-0.58, 1.3, 32.73], [-3.26, 1.3, 32.73], [-18.53, 1.3, 30.25], [-21.2, 1.3, 30.24], [-0.69, 3.48, 29.11], [-3.31, 3.42, 29.01], [-18.74, 3.15, 26.71], [-21.16, 4.18, 26.75], [-0.52, 2.16, 25.35], [-2.9, 0.87, 25.69]], "largest_force_eV_per_A": 0.124}, "notes_on_the_results": {"warnings": ["Alone, the slab of SiC has states deep in its gap, as a face that isn't fully reconstructed does. Its bare levels, the dipole and the work may therefore be far from a real surface's, and so may the line-up where the crystals hardly bond."]}, "run_times": ["structure search with the learned potential PET-MAD and D3 (240 atoms): 506 s on 16 vCPUs (Intel Xeon).", "r²SCAN+rVV10 potentials and edges of a bulk crystal in our DFT code, 2 runs (2 to 4 atoms): 6 s each on 16 vCPUs (AMD EPYC, Intel Xeon).", "HSE06 band edges of a bulk crystal in our DFT code, 2 runs (2 to 4 atoms): 8 to 26 s each on 16 vCPUs (Intel Xeon).", "r²SCAN+rVV10 relaxation of a slab in our DFT code, 3 runs (72 to 240 atoms): 84 to 2,886 s each on 16 vCPUs (AMD EPYC).", "r²SCAN+rVV10 single point of a slab in our DFT code, 3 runs (72 to 240 atoms): 84 to 519 s each on 16 vCPUs (AMD EPYC)."]}